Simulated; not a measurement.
{"formula": "Ir2VIn", "space_group": "P4/mmm", "property": "plasma frequency and Fermi velocity", "method": {"name": "r²SCAN", "program": "The DFT code and BoltzTraP2 26.3.1", "known_error": "In our tests on 28 metals, its plasma frequencies missed the measured ones by 13% in the median and were mostly too high, most of all in the magnets Fe and FeSn, at 1.7 and 2.6 times the measured."}, "notes": ["BoltzTraP2 interpolated the bands from 2610 irreducible k-points. The sums over the Fermi surface are at 300 K, without spin–orbit coupling, averaged over magnetic domains. The plasma frequency is Drude's, unscreened. All electrons are taken to have one mean free path λ, which isn't calculated. Correlations that make electrons heavier are left out.", "These are the figures of the magnetic order that is given, and can change much with that order.", "The remaining notes are on the crystal's structure and ground state.", "r²SCAN can give a metal moments that are too large, or that the real one lacks, and can choose the wrong order."], "caution": "The crystal's structure or ground state is in some doubt; see the notes after the results.", "structure": {"cell": {"a": 2.886, "c": 7.33}, "sites": [["Ir", "2g", 0, 0, 0.2225], ["V", "1c", 0.5, 0.5, 0], ["In", "1d", 0.5, 0.5, 0.5]], "relaxed_in": "r²SCAN", "starting_structure": "a guess, made by putting other elements into a known structure and scaling its cell"}, "values": {"plasma_frequency_eV": 4.43, "rms_fermi_velocity_1e5_m_per_s": 5.19, "resistivity_times_mean_free_path_1e-16_ohm_m2": 14.1, "lowest_plasma_frequency_eV": 4.03, "highest_plasma_frequency_eV": 5.13, "resistivity_times_mean_free_path_along_best_axis_1e-16_ohm_m2": 10.9, "resistivity_times_mean_free_path_along_worst_axis_1e-16_ohm_m2": 16.5}, "ground_state": {"method": "r²SCAN", "program": "dft", "energy_above_hull_meV_per_atom": 71, "magnetic_order": "antiferromagnetic", "kind_of_order_is_decided_in_this_method": false}, "notes_on_the_results": {"notes": ["The plasma frequency is 4.03 eV in the ab plane and 5.13 along c, with a root mean square of 4.43. On their own k-mesh, these sums have 0.42 states per eV and atom at the Fermi level.", "The resistivity times λ is 16.5 × 10⁻¹⁶ Ω m² in the ab plane and 10.9 along c, with a harmonic mean of 14.1.", "The remaining notes are on the crystal's structure and ground state.", "The magnetic order is undecided, since the lowest states are too close to rank with confidence.", "In its magnetic order, a distortion strains the crystal by up to 0.3% and shifts atoms by up to 0.06 Å, which is averaged out in the structure that is given."]}, "run_times": {"this_property": ["r²SCAN single point with band energies, 17 runs (16 atoms, 864 k-points, spin-polarised): from 53 s (bands at 60 k-points) to 2.4 min (bands at 373 k-points) on 16 vCPUs, summing to 26 min.", "BoltzTraP2, band interpolation and Boltzmann transport, 5 runs (16 atoms, 28 bands): from 7 s (60 irreducible k-points) to 67 s (2,610 irreducible k-points) on 4 vCPUs (AMD EPYC), summing to 1.9 min.", "Together these used 7.1 vCPU-hours."]}}